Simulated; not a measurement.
{"formula": "Ac2Rh", "space_group": "R-3m", "property": "plasma frequency and Fermi velocity", "method": {"name": "r²SCAN+rVV10", "program": "The DFT code and BoltzTraP2 26.3.1", "known_error": "In our tests on 28 metals, its plasma frequencies missed the measured ones by 13% in the median and were mostly too high, most of all in the magnets Fe and FeSn, at 1.7 and 2.6 times the measured."}, "notes": ["BoltzTraP2 interpolated the bands from 213 irreducible k-points. The sums over the Fermi surface are at 300 K, without spin–orbit coupling. The plasma frequency is Drude's, unscreened. All electrons are taken to have one mean free path λ, which isn't calculated. Correlations that make electrons heavier are left out.", "These are the figures of the magnetic order that is given, and can change much with that order."], "caution": "The crystal's structure or ground state is in some doubt; see the notes after the results.", "values": {"plasma_frequency_eV": 3.55, "rms_fermi_velocity_1e5_m_per_s": 4.86, "resistivity_times_mean_free_path_1e-16_ohm_m2": 19.7, "lowest_plasma_frequency_eV": 3.26, "highest_plasma_frequency_eV": 3.69, "resistivity_times_mean_free_path_along_best_axis_1e-16_ohm_m2": 18.4, "resistivity_times_mean_free_path_along_worst_axis_1e-16_ohm_m2": 22.9, "spin_polarisation_of_current_percent": -3}, "structure": {"cell": {"a": 4.347, "c": 19.846}, "sites": [["Ac", "6c", 0, 0, 0.254], ["Rh", "3a", 0, 0, 0]], "relaxed_in": "r²SCAN+rVV10", "starting_structure": "a guess, made by putting other elements into another crystal's structure, and relaxing or resizing it with learned potentials"}, "ground_state": {"method": "r²SCAN+rVV10", "program": "dft", "energy_above_hull_meV_per_atom": 0, "magnetic_order": "ferromagnetic", "kind_of_order_is_decided_in_this_method": false}, "notes_on_the_results": {"notes": ["The plasma frequency is 3.69 eV in the ab plane and 3.26 along c, with a root mean square of 3.55.", "The resistivity times λ is 18.4 × 10⁻¹⁶ Ω m² in the ab plane and 22.9 along c, with a harmonic mean of 19.7.", "The mean plasma frequency is 2.47 eV for the majority spin and 2.55 eV for the minority spin, which add in squares. In these sums the two spins have 0.36 and 0.38 states per eV and atom, with root-mean-square velocities of 4.86 and 4.86 × 10⁵ m/s. With one relaxation time, the current's spin polarisation is 3%, in favour of the minority spin.", "The remaining notes are on the crystal's structure and ground state.", "Learned potentials relaxed some other structures of this formula and put them higher, and DFT didn't calculate them, so one may still be lower.", "The magnetic order is undecided, since the lowest states are too close to rank with confidence. DFT often gives a metal weak moments that the real one lacks, so this one's may not be real."]}, "run_times": {"this_property": ["r²SCAN+rVV10 single point with band energies, 3 runs (3 atoms, 2,048 k-points, spin-polarised): from 49 s (bands at 98 k-points) to 68 s (bands at 320 k-points) on 16 vCPUs (Intel Xeon), summing to 2.9 min.", "BoltzTraP2, band interpolation and Boltzmann transport, 2 runs (3 atoms): 9 s (8 bands, 213 irreducible k-points) and 10 s (7 bands, 98 irreducible k-points) on 4 vCPUs (Intel Xeon).", "Together these used 47 vCPU-minutes."]}}